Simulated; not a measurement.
{"material": "Pm-3m PrCd(110) on Fd-3m Co₃O₄(110)", "family": "metals on semiconductors and insulators", "design": {"substrate": "Co3O4", "film": "PrCd", "fit": 1}, "method": "Our DFT code. r²SCAN+rVV10 with PAW at 480 eV and a dipole correction, on two stoichiometric slabs that meet at one interface, in vacuum. A metal's slab is about 12 Å thick, and another's about 18 to 22 Å, or less in the densest crystals. The learned potential PET-MAD, with D3, thins the strained film, relaxes each slab's far face, and searches the placings of a few stored endings. It moves a magnetic metal, and some other magnets, only as a whole, and those thin as a usual metal does. For up to three pairs of endings, DFT then relaxes up to 6 Å on each side of the interface, with the rest of the film rigid, and the same atoms of each slab alone. The values are those of the pair with the highest work of separation less the cost of its two cuts, which is the potential's less what the bare slabs gain in DFT. Band edges are the unstrained bulk crystals' in HSE06, plus spin–orbit shifts from r²SCAN in VASP where an element is as heavy as Cu (in a magnet, only with Se, Br, Te or I). They are lined up by the atoms' potentials in each slab's middle, and followed to the interface along any field there. Where a metal's carriers enter r²SCAN's own bands, they are read just behind the relaxed atoms. The crystals were relaxed once beforehand in VASP's r²SCAN+rVV10, and PET-MAD ranked their faces.", "check_against_measurements": {"summary": "The barriers were compared with published measurements on 249 pairs, whatever face was measured and with a pair's two barriers related by its measured gap, and were 0.45 eV off for electrons and 0.53 for holes (root mean square), with the largest misses on wide gaps. Their differences between two substrates under one metal beat predicting none, though for electrons only narrowly without the gaps of over 5 eV, but those between two metals on one substrate didn't: they were 0.44 eV off against 0.38, though 70% of those measured at 0.2 eV or more had the right sign. The works were compared with those of 62 pairs, mostly from liquid drops on ceramics or glass and then raised by 28% (the median by which the solid metals' calculated surface energies exceed their liquids' measured surface tensions), and were 0.76 J/m² too high on average, most of all on nitrides, SiC and diamond, and their differences were worse than predicting none (1.04 against 0.54 J/m²). The dipole is unchecked. Where two metals' barriers were calculated to differ by 0.65 eV or more, the measured difference was typically a third of that, so a ranking of metals is the calculation's, and may not hold in real contacts. The 25 electron barriers that were calculated at 0.6 eV or less, with 1.5 eV or more for holes, were 0.5 eV too low on average. About a fifth of the library was added after this comparison: most of its magnets, ordered alloys and semimetals, every crystal of over 24 atoms, and those with Pr, Nd or a noble gas. Eleven electron barriers with those metals, seven of them Cr's, were then 0.77 eV off, or 0.43 without Cr on BN, which was 2.2 eV too low. Three more were stopped unfinished.", "properties": {"electron barrier": {"bar": "missed, with an error in a change of substrate of 0.63 eV, against a bar of 0.40 and 1.31 for predicting no change", "least_change_taken_as_resolved": "0.65 eV"}, "hole barrier": {"bar": "missed, with an error in a change of substrate of 0.80 eV, against a bar of 0.40 and 1.71 for predicting no change", "least_change_taken_as_resolved": "0.8 eV"}}, "failed": {"a barrier's change between two metals on one substrate": "an error of 0.44 eV, against a bar of 0.40 and 0.38 for predicting no change", "work of separation": "an error in a change of 1.04 J/m², against a bar of 0.45 and 0.54 for predicting no change"}}, "known_limit": "Against measurements of liquid metals on crystals with a gap, this method's works of separation did worse than predicting no change. They are those of ideal, clean faces, and can be many times the measured ones, above all on diamond, SiC and nitrides. Our DFT code often warns that a k-mesh, which is shifted off Γ, lacks the crystal's symmetry. For 107 bulk crystals with that warning, the HSE06 gaps were within 0.1 eV of VASP's. Its effect on the slabs is untested.", "no_result": "The electrons did not reach self-consistency.", "run_times": ["structure search with the learned potential PET-MAD and D3 (132 atoms): 230 s on 16 vCPUs (AMD EPYC).", "r²SCAN+rVV10 potentials and edges of a bulk crystal in our DFT code (14 atoms): 15 s on 16 vCPUs (AMD EPYC).", "HSE06 band edges of a bulk crystal in our DFT code (14 atoms): 31 s on 16 vCPUs (AMD EPYC).", "r²SCAN+rVV10 relaxation of a slab in our DFT code, with no result: 17,023 s on 16 vCPUs (Intel Xeon).", "r²SCAN+rVV10 relaxation of a slab in our DFT code, 3 runs (20 to 112 atoms): 51 to 3,458 s each on 16 vCPUs (AMD EPYC, Intel Xeon).", "r²SCAN+rVV10 single point of a slab in our DFT code (20 atoms): 37 s on 16 vCPUs (Intel Xeon).", "r²SCAN+rVV10 single point of a slab in our DFT code (112 atoms): 361 s on 60 vCPUs (AMD EPYC)."]}